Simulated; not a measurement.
{"material": "P-3m1 SnSe₂(0001) on P4₂/mnm CoF₂(100)", "family": "junctions of semiconductors and insulators", "design": {"substrate": "CoF2", "film": "SnSe2", "fit": 1}, "method": "One abrupt interface between two stoichiometric slabs in vacuum, at 0 K, with the film strained to the substrate. Indices are on the axes of each space group's standard setting. Each crystal was relaxed beforehand in r²SCAN+rVV10 in VASP. The learned potential PET-MAD ranked its faces and endings, and with D3 chose the arrangement, and but for magnetic metals and some other magnets set the film's thinning and inner displacements and each slab's far face, which DFT holds as they are. r²SCAN+rVV10 in our DFT code (PAW, 480 eV, dipole correction) relaxed up to 6 Å on each side of the interface, and the same atoms of each slab alone, for up to three pairs of endings. The values are those of the pair with the highest work of separation less the cost of its two cuts, which is the potential's less what the bare slabs gain in DFT. Band edges are those of the unstrained bulk crystals in HSE06, plus any spin–orbit shift from r²SCAN in VASP, lined up by the atoms' potentials in each slab's middle, and followed to the interface along any field there.", "check_against_measurements": {"summary": "The valence offsets were compared with published measurements on 103 pairs, whatever face was measured, and the conduction offsets on 40, many of them derived from measured gaps. They were 0.91 and 0.93 eV off (root mean square). Half of the valence offsets were within 0.38 eV, but 19 missed by over 1 eV, and the worst by 3.9 eV. Sorted afterwards, those with a face that is said to be made neutral by a partly filled plane, or with a warning of a field, did no better than predicting no change, and those with a gap of over 6 eV were about 1.2 eV off. The work and the dipole are unchecked. About a fifth of the library was added after this comparison: most of its magnets, ordered alloys and semimetals, every crystal of over 24 atoms, and those with Pr, Nd or a noble gas.", "properties": {"valence offset": {"bar": "missed, with a mean error in a change of 0.92 eV, against a bar of 0.35 and 1.76 for predicting no change", "least_change_taken_as_resolved": "0.95 eV"}, "conduction offset": {"bar": "missed, with a mean error in a change of 0.70 eV, against a bar of 0.35 and 1.42 for predicting no change", "least_change_taken_as_resolved": "0.95 eV"}}}, "warnings": ["HSE06 can miss a magnet's gap by over 1 eV. It makes those of iron(III)'s and chromium(III)'s oxides too wide, and those of manganese(II)'s compounds too narrow.", "Nothing tests how far the two crystals would react in time, or whether this interface could be grown. Other faces, endings or oxygen contents can give very different values."], "caution": "Some of these results are doubtful; see the notes after them.", "substrate": {"formula": "CoF2", "space_group": "P4_2/mnm", "lattice_lengths_A": [4.632, 4.632, 3.179], "face": "(100)", "cells_in_the_ending": 1, "outer_planes_before_relaxing": "F, Co at 0.9 Å, F at 1.8 Å, F at 2.3 Å", "on_the_relaxed_bare_face": "each element's outermost atom lies at a depth of 0.0 Å for F and 1.0 Å for Co", "space_group_note": "The group is that without the spins. The cell was relaxed in a magnetic order of lower symmetry.", "hse06_gap_eV": 4.97, "r2scan_rvv10_gap_without_spin_orbit_coupling_eV": 1.71, "spin_orbit_coupling_included": false, "bare_ionisation_energy_eV": 8.06, "bare_electron_affinity_eV": 3.09}, "film": {"formula": "SnSe2", "space_group": "P-3m1", "lattice_lengths_A": [3.835, 3.835, 6.22], "face": "(0001)", "cells_in_the_ending": 1, "outer_planes_before_relaxing": "Se, Sn at 1.6 Å", "on_the_relaxed_bare_face": "each element's outermost atom lies at a depth of 0.0 Å for Se and 1.6 Å for Sn", "note": "The lattice lengths are the unstrained crystal's, and the bare levels the strained film's.", "hse06_gap_eV": 1.27, "r2scan_rvv10_gap_without_spin_orbit_coupling_eV": 0.89, "spin_orbit_coupling_included": true, "bare_ionisation_energy_eV": 6.29, "bare_electron_affinity_eV": 5.02}, "fit": "5 cells of SnSe₂(0001) on 4 of CoF₂(100), with [1-100] along [001], in 58.9 Å² and 156 atoms; the film is strained by −3.4% and −4.3% in the plane and +3.9% along its normal", "values": {"valence_offset_eV": 1.58, "conduction_offset_eV": -2.12, "work_of_separation_J_per_m2": 0.25, "shortest_distance_across_A": 3.06, "interface_dipole_eV": -0.2, "alignment": "straddling (type I), with the lower conduction edge in SnSe₂ and the higher valence edge in SnSe₂"}, "standard_errors": {}, "definitions": {"valence_offset_eV": "The film's valence edge less the substrate's.", "conduction_offset_eV": "The film's conduction edge less the substrate's.", "work_of_separation_J_per_m2": "The energy to part the interface into two relaxed slabs, with the film still strained.", "shortest_distance_across_A": "The shortest distance between an atom of the substrate and one of the film.", "interface_dipole_eV": "How far joining raises the film's levels against the substrate's, from where a common vacuum level puts them."}, "search": ["the learned potential PET-MAD, with D3's dispersion, relaxed 32 placings, and has a work of separation of 0.29 J/m² for this one", "CoF₂ ends, before relaxing and in one cell of its face, in F, Co at 0.9 Å, F at 1.8 Å, F at 2.3 Å", "SnSe₂ ends, before relaxing and in one cell of its face, in Se, Sn at 1.6 Å", "the potential has no spin, and was given Zn in place of Co"], "other_endings": [], "bonding": "shortest distance across 3.06 Å (Se–F, the film's atom first); contacts within 1.17 times their covalent radii and 0.7 Å of both atoms' shortest: none", "magnetism": ["bulk CoF₂ is antiferromagnetic, with 2.7 µB on Co, which came lowest from 7 collinear starts in VASP's r²SCAN before it was relaxed; longer and non-collinear orders weren't tried, and the real crystal's may differ", "in our DFT code's spheres, which differ from VASP's, its magnetic atoms nearest the interface have 2.5 µB on Co, against 2.5 µB on Co at the bare face; inside the slab they have 2.6 µB on Co", "CoF₂'s cells are counted as magnetic ones, and its slab's moments needn't cancel", "with spins started as in the bulk, the joined cell has 0.0 µB, and its parts 0.0"], "moments_of_the_structures_atoms_bohr_magnetons": [-0.09, -2.53, -0.01, 0.02, 2.58, 0.02, -0.02, -2.58, -0.02, 0.02, 2.58, 0.02, -0.02, -2.58, -0.02, 0.02, 2.58, 0.02, -0.02, -2.58, -0.02, 0.01, 2.54, 0.09, -0.09, -2.53, -0.01, 0.02, 2.58, 0.02, -0.02, -2.58, -0.02, 0.02, 2.58, 0.02, -0.02, -2.58, -0.02, 0.02, 2.58, 0.02, -0.02, -2.59, -0.02, 0.01, 2.54, 0.09, -0.09, -2.53, -0.01, 0.02, 2.58, 0.02, -0.02, -2.58, -0.02, 0.02, 2.58, 0.02, -0.02, -2.58, -0.02, 0.02, 2.58, 0.02, -0.02, -2.59, -0.02, 0.01, 2.54, 0.09, -0.09, -2.53, -0.01, 0.02, 2.58, 0.02, -0.02, -2.58, -0.02, 0.02, 2.58, 0.02, -0.02, -2.58, -0.02, 0.02, 2.58, 0.02, -0.02, -2.59, -0.02, 0.01, 2.54, 0.09, 0.0, 0.0, -0.0, 0.0, 0.0, 0.0, 0.0, 0.0, 0.0, 0.0, 0.0, 0.0, 0.0, 0.0, 0.0, 0.0, 0.0, 0.0, 0.0, 0.0, 0.0, 0.0, 0.0, 0.0, 0.0, 0.0, -0.0, 0.0, 0.0, 0.0, 0.0, 0.0, 0.0, 0.0, 0.0, 0.0, 0.0, 0.0, -0.0, 0.0, 0.0, 0.0, 0.0, 0.0, 0.0, 0.0, 0.0, 0.0, 0.0, 0.0, 0.0, 0.0, 0.0, 0.0, 0.0, 0.0, 0.0, 0.0, 0.0, 0.0], "structure": {"cell_A": [[-6.358, 0.0, 0.0], [-3.179, -9.263, 0.0], [0.0, 0.0, 57.6]], "symbols": "F Co F F Co F F Co F F Co F F Co F F Co F F Co F F Co F F Co F F Co F F Co F F Co F F Co F F Co F F Co F F Co F F Co F F Co F F Co F F Co F F Co F F Co F F Co F F Co F F Co F F Co F F Co F F Co F F Co F F Co F F Co F F Co F Se Sn Se Se Sn Se Se Sn Se Se Sn Se Se Sn Se Se Sn Se Se Sn Se Se Sn Se Se Sn Se Se Sn Se Se Sn Se Se Sn Se Se Sn Se Se Sn Se Se Sn Se Se Sn Se Se Sn Se Se Sn Se Se Sn Se Se Sn Se", "substrate_atoms": 96, "positions_from_the_learned_potential_A": [[-6.36, -2.94, 7.12], [-4.77, -2.36, 8.07], [-6.36, -1.3, 8.95], [-4.77, -3.67, 9.57], [-3.18, -9.26, 10.45], [-4.77, -0.93, 11.35], [-6.36, -3.24, 11.88], [-4.77, -2.32, 12.79], [-6.36, -1.41, 13.7], [-4.77, -3.72, 14.2], [-0.0, -0.0, 15.11], [-4.77, -0.91, 16.02], [-6.36, -3.23, 16.51], [-4.77, -2.32, 17.42], [-6.36, -1.41, 18.33], [-4.77, -3.72, 18.83], [0.0, 0.0, 19.74], [-4.77, -0.92, 20.65], [-6.36, -3.26, 21.2], [-4.78, -2.31, 22.07], [-6.37, -1.35, 22.96], [-4.78, -3.6, 23.6], [-6.37, -4.67, 24.44], [-4.79, -0.67, 25.39], [-3.18, -2.94, 7.12], [-1.59, -2.36, 8.07], [-3.18, -1.3, 8.95], [-1.59, -3.67, 9.57], [-6.36, -9.26, 10.45], [-1.59, -0.93, 11.35], [-3.18, -3.24, 11.88], [-1.59, -2.32, 12.79], [-3.18, -1.41, 13.7], [-1.59, -3.72, 14.2], [-3.18, -0.0, 15.11], [-1.59, -0.91, 16.02], [-3.18, -3.23, 16.51], [-1.59, -2.32, 17.42], [-3.18, -1.41, 18.33], [-1.59, -3.72, 18.83], [-3.18, 0.0, 19.74], [-1.59, -0.92, 20.65], [-3.18, -3.26, 21.21], [-1.6, -2.31, 22.07], [-3.19, -1.36, 22.96], [-1.59, -3.59, 23.61], [-3.2, -4.65, 24.43], [-1.62, -0.65, 25.4], [-6.36, -7.57, 7.12], [-4.77, -6.99, 8.07], [-6.36, -5.93, 8.95], [-4.77, -8.3, 9.57], [-6.36, -4.63, 10.45], [-4.77, -5.56, 11.35], [-6.36, -7.87, 11.88], [-4.77, -6.95, 12.79], [-6.36, -6.04, 13.7], [-4.77, -8.35, 14.2], [-6.36, -4.63, 15.11], [-4.77, -5.54, 16.02], [-6.36, -7.86, 16.51], [-4.77, -6.95, 17.42], [-6.36, -6.04, 18.33], [-4.77, -8.35, 18.83], [-6.36, -4.63, 19.74], [-4.77, -5.55, 20.66], [-6.36, -7.89, 21.21], [-4.77, -6.95, 22.07], [-6.36, -5.99, 22.97], [-4.77, -8.22, 23.61], [-3.2, -0.03, 24.43], [-4.78, -5.26, 25.4], [-3.18, -7.57, 7.12], [-7.95, -6.99, 8.07], [-3.18, -5.93, 8.95], [-7.95, -8.3, 9.57], [-3.18, -4.63, 10.45], [-7.95, -5.56, 11.35], [-3.18, -7.87, 11.88], [-7.95, -6.95, 12.79], [-3.18, -6.04, 13.7], [-7.95, -8.35, 14.2], [-3.18, -4.63, 15.11], [-7.95, -5.54, 16.02], [-3.18, -7.86, 16.51], [-7.95, -6.95, 17.42], [-3.18, -6.04, 18.33], [-7.95, -8.35, 18.83], [-3.18, -4.63, 19.74], [-7.95, -5.55, 20.66], [-3.18, -7.9, 21.21], [-7.95, -6.94, 22.08], [-3.19, -5.98, 22.97], [-7.96, -8.22, 23.62], [-0.02, -0.04, 24.43], [-7.98, -5.28, 25.39], [-6.48, -8.53, 50.48], [-5.42, -6.68, 48.87], [-7.54, -6.68, 47.25], [-6.49, -8.53, 44.07], [-5.44, -6.67, 42.45], [-7.56, -6.67, 40.82], [-6.49, -8.53, 37.61], [-5.44, -6.67, 35.98], [-7.56, -6.67, 34.36], [-8.56, -8.51, 31.23], [-7.5, -6.66, 29.59], [-3.25, -6.67, 27.97], [-6.48, -1.12, 50.48], [-8.6, -8.53, 48.87], [-4.36, -8.53, 47.25], [-6.49, -1.11, 44.07], [-8.61, -8.52, 42.45], [-4.38, -8.52, 40.82], [-6.49, -1.11, 37.61], [-8.61, -8.52, 35.98], [-4.38, -8.52, 34.36], [-2.22, -1.09, 31.22], [-4.31, -8.5, 29.59], [-6.43, -8.49, 27.98], [-6.48, -4.82, 50.48], [-5.42, -2.97, 48.87], [-1.18, -2.97, 47.25], [-6.49, -4.82, 44.07], [-5.44, -2.97, 42.45], [-1.2, -2.97, 40.82], [-6.49, -4.82, 37.61], [-5.44, -2.97, 35.98], [-1.2, -2.97, 34.36], [-2.22, -4.81, 31.22], [-1.14, -2.95, 29.62], [-3.25, -2.95, 27.96], [-3.3, -2.97, 50.48], [-2.24, -1.12, 48.87], [-4.36, -1.12, 47.25], [-3.31, -2.97, 44.07], [-2.26, -1.11, 42.45], [-4.38, -1.11, 40.82], [-3.31, -2.97, 37.61], [-2.26, -1.11, 35.98], [-4.38, -1.11, 34.36], [-5.37, -2.96, 31.23], [-4.32, -1.1, 29.58], [-6.44, -1.11, 28.01], [-3.3, -6.68, 50.48], [-2.24, -4.82, 48.87], [-4.36, -4.82, 47.25], [-3.31, -6.67, 44.07], [-2.26, -4.82, 42.45], [-4.38, -4.82, 40.82], [-3.31, -6.67, 37.61], [-2.26, -4.82, 35.98], [-4.38, -4.82, 34.36], [-5.38, -6.65, 31.21], [-4.32, -4.8, 29.58], [-6.44, -4.78, 28.01]], "relaxed_positions_A": [[-6.36, -2.94, 7.12], [-4.77, -2.36, 8.07], [-6.36, -1.3, 8.95], [-4.77, -3.67, 9.57], [-3.18, -9.26, 10.45], [-4.77, -0.93, 11.35], [-6.36, -3.24, 11.88], [-4.77, -2.32, 12.79], [-6.36, -1.41, 13.7], [-4.77, -3.72, 14.2], [0.0, 0.0, 15.11], [-4.77, -0.91, 16.02], [-6.36, -3.23, 16.51], [-4.77, -2.32, 17.42], [-6.36, -1.41, 18.33], [-4.77, -3.72, 18.83], [0.0, 0.0, 19.74], [-4.77, -0.92, 20.64], [-6.36, -3.25, 21.19], [-4.78, -2.3, 22.08], [-6.37, -1.33, 22.94], [-4.79, -3.6, 23.59], [-6.38, -4.67, 24.46], [-4.79, -0.71, 25.36], [-3.18, -2.94, 7.12], [-1.59, -2.36, 8.07], [-3.18, -1.3, 8.95], [-1.59, -3.67, 9.57], [-6.36, -9.26, 10.45], [-1.59, -0.93, 11.35], [-3.18, -3.24, 11.88], [-1.59, -2.32, 12.79], [-3.18, -1.41, 13.7], [-1.59, -3.72, 14.2], [-3.18, 0.0, 15.11], [-1.59, -0.91, 16.02], [-3.18, -3.23, 16.51], [-1.59, -2.32, 17.42], [-3.18, -1.41, 18.33], [-1.59, -3.72, 18.83], [-3.18, 0.0, 19.74], [-1.59, -0.92, 20.64], [-3.18, -3.25, 21.19], [-1.6, -2.3, 22.07], [-3.19, -1.34, 22.94], [-1.59, -3.6, 23.6], [-3.19, -4.65, 24.44], [-1.61, -0.71, 25.36], [-6.36, -7.57, 7.12], [-4.77, -6.99, 8.07], [-6.36, -5.93, 8.95], [-4.77, -8.3, 9.57], [-6.36, -4.63, 10.45], [-4.77, -5.56, 11.35], [-6.36, -7.87, 11.88], [-4.77, -6.95, 12.79], [-6.36, -6.04, 13.7], [-4.77, -8.35, 14.2], [-6.36, -4.63, 15.11], [-4.77, -5.54, 16.02], [-6.36, -7.86, 16.51], [-4.77, -6.95, 17.42], [-6.36, -6.04, 18.33], [-4.77, -8.35, 18.83], [-6.36, -4.63, 19.74], [-4.77, -5.56, 20.63], [-6.36, -7.88, 21.19], [-4.77, -6.94, 22.08], [-6.36, -5.98, 22.95], [-4.78, -8.23, 23.6], [-3.2, -0.02, 24.46], [-4.78, -5.32, 25.37], [-3.18, -7.57, 7.12], [-7.95, -6.99, 8.07], [-3.18, -5.93, 8.95], [-7.95, -8.3, 9.57], [-3.18, -4.63, 10.45], [-7.95, -5.56, 11.35], [-3.18, -7.87, 11.88], [-7.95, -6.95, 12.79], [-3.18, -6.04, 13.7], [-7.95, -8.35, 14.2], [-3.18, -4.63, 15.11], [-7.95, -5.54, 16.02], [-3.18, -7.86, 16.51], [-7.95, -6.95, 17.42], [-3.18, -6.04, 18.33], [-7.95, -8.35, 18.83], [-3.18, -4.63, 19.74], [-7.95, -5.56, 20.64], [-3.18, -7.88, 21.19], [-7.95, -6.94, 22.08], [-3.19, -5.97, 22.94], [-7.96, -8.23, 23.61], [-0.02, -0.03, 24.45], [-7.98, -5.34, 25.36], [-6.47, -8.52, 50.57], [-5.41, -6.67, 48.96], [-7.53, -6.67, 47.34], [-6.48, -8.52, 44.16], [-5.43, -6.67, 42.54], [-7.55, -6.67, 40.91], [-6.48, -8.52, 37.7], [-5.43, -6.67, 36.08], [-7.55, -6.67, 34.45], [-8.55, -8.51, 31.2], [-7.5, -6.66, 29.57], [-3.26, -6.67, 27.95], [-6.47, -1.11, 50.57], [-8.59, -8.52, 48.96], [-4.35, -8.52, 47.34], [-6.48, -1.11, 44.16], [-8.61, -8.52, 42.54], [-4.37, -8.52, 40.91], [-6.48, -1.11, 37.7], [-8.61, -8.52, 36.08], [-4.37, -8.52, 34.45], [-2.21, -1.09, 31.2], [-4.31, -8.5, 29.58], [-6.43, -8.5, 27.95], [-6.47, -4.82, 50.57], [-5.41, -2.97, 48.96], [-1.18, -2.97, 47.34], [-6.48, -4.81, 44.16], [-5.43, -2.96, 42.54], [-1.19, -2.96, 40.91], [-6.48, -4.81, 37.7], [-5.43, -2.96, 36.08], [-1.19, -2.96, 34.45], [-2.21, -4.81, 31.2], [-1.14, -2.95, 29.61], [-3.24, -2.95, 27.94], [-3.29, -2.97, 50.57], [-2.23, -1.11, 48.96], [-4.35, -1.11, 47.34], [-3.3, -2.96, 44.16], [-2.25, -1.11, 42.54], [-4.37, -1.11, 40.91], [-3.3, -2.96, 37.7], [-2.25, -1.11, 36.08], [-4.37, -1.11, 34.45], [-5.36, -2.95, 31.21], [-4.32, -1.1, 29.56], [-6.44, -1.11, 27.99], [-3.29, -6.67, 50.57], [-2.23, -4.82, 48.96], [-4.35, -4.82, 47.34], [-3.3, -6.67, 44.16], [-2.25, -4.81, 42.54], [-4.37, -4.81, 40.91], [-3.3, -6.67, 37.7], [-2.25, -4.81, 36.08], [-4.37, -4.81, 34.45], [-5.38, -6.65, 31.19], [-4.32, -4.8, 29.56], [-6.44, -4.78, 27.98]], "largest_force_eV_per_A": 0.058}, "notes_on_the_results": {"warnings": ["CoF₂'s d shells can be filled in several ways of nearly equal energy, and no lower one was sought, in the bulk or in a slab. Its gap and the work are less sure for that.", "The joined cell has rearranged, moving an atom of Se in SnSe₂ by 2.1 Å, and another search could end elsewhere.", "Alone, the slab of SnSe₂ has rearranged, moving an atom of Se by 2.1 Å, much as in the joined cell. Its bare levels are that slab's, and the work is measured against it."]}, "run_times": ["structure search with the learned potential PET-MAD and D3 (156 atoms): 404 s on 16 vCPUs (AMD EPYC).", "r²SCAN+rVV10 potentials and edges of a bulk crystal in our DFT code, 2 runs (3 to 6 atoms): 5 to 6 s each on 16 vCPUs (AMD EPYC, Intel Xeon).", "HSE06 band edges of a bulk crystal in our DFT code, 2 runs (3 to 6 atoms): 6 to 8 s each on 16 vCPUs (AMD EPYC).", "r²SCAN+rVV10 relaxation of a slab in our DFT code, 3 runs (60 to 156 atoms): 105 to 3,976 s each on 16 vCPUs (AMD EPYC, Intel Xeon).", "r²SCAN+rVV10 single point of a slab in our DFT code, 3 runs (60 to 156 atoms): 58 to 1,423 s each on 16 vCPUs (Intel Xeon)."]}